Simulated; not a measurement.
{"material": "P4₃2₁2 SiO₂(101) on Cmce BaSiN₂(010)", "family": "junctions of semiconductors and insulators", "design": {"substrate": "BaSiN2", "film": "SiO2 P4_32_12", "fit": 1}, "method": "One abrupt interface between two stoichiometric slabs in vacuum, at 0 K, with the film strained to the substrate. Indices are on the axes of each space group's standard setting. Each crystal was relaxed beforehand in r²SCAN+rVV10 in VASP. The learned potential PET-MAD ranked its faces and endings, and with D3 chose the arrangement, and but for magnetic metals and some other magnets set the film's thinning and inner displacements and each slab's far face, which DFT holds as they are. r²SCAN+rVV10 in our DFT code (PAW, 480 eV, dipole correction) relaxed up to 6 Å on each side of the interface, and the same atoms of each slab alone, for up to three pairs of endings. The values are those of the pair with the highest work of separation less the cost of its two cuts, which is the potential's less what the bare slabs gain in DFT. That pair's bare film is then compared, by its shape, with a table, made once beforehand, of the substrates that this library's calculations relaxed for the same cut of its face. Here the most like of them lies clearly above the lowest in a cell that tiles this one, of those with no more paired anions. So the film is also started from that lowest slab, strained to fit, and relaxed and run in the same way as the search's. It ends 0.54 J/m² lower, so the work of separation, the film's bare levels and the dipole are that film's. The field that carries the film's band edges to the interface in the joined cell is still fitted with the search's own film. Band edges are those of the unstrained bulk crystals in HSE06, plus any spin–orbit shift, lined up by the atoms' potentials in each slab's middle, and followed to the interface along any field there. The spin–orbit shifts of BaSiN₂ are from r²SCAN in VASP.", "check_against_measurements": {"summary": "The valence offsets were compared with published measurements on 103 pairs, whatever face was measured, and the conduction offsets on 40, many of them derived from measured gaps. They were 0.91 and 0.93 eV off (root mean square). Half of the valence offsets were within 0.38 eV, but 19 missed by over 1 eV, and the worst by 3.9 eV. Sorted afterwards, those with a face that is said to be made neutral by a partly filled plane, or with a warning of a field, did no better than predicting no change, and those with a gap of over 6 eV were about 1.2 eV off. The work and the dipole are unchecked. About a fifth of the library was added after this comparison: most of its magnets, ordered alloys and semimetals, every crystal of over 24 atoms, and those with Pr, Nd or a noble gas.", "properties": {"valence offset": {"bar": "missed, with a mean error in a change of 0.92 eV, against a bar of 0.35 and 1.76 for predicting no change", "least_change_taken_as_resolved": "0.95 eV"}, "conduction offset": {"bar": "missed, with a mean error in a change of 0.70 eV, against a bar of 0.35 and 1.42 for predicting no change", "least_change_taken_as_resolved": "0.95 eV"}}}, "known_limit": "Our DFT code often warns that a k-mesh, which is shifted off Γ, lacks the crystal's symmetry. For 107 bulk crystals with that warning, the HSE06 gaps were within 0.1 eV of VASP's. Its effect on the slabs is untested.", "warnings": ["Only those faces of SiO₂ that have small cells were tried, so it may have one of lower energy.", "This form of SiO₂ is keatite, and not cristobalite.", "Nothing tests how far the two crystals would react in time, or whether this interface could be grown. Other faces, endings or oxygen contents can give very different values."], "caution": "Some of these results are doubtful; see the notes after them.", "substrate": {"formula": "BaSiN2", "space_group": "Cmce", "lattice_lengths_A": [5.599, 11.371, 7.574], "face": "(010)", "cells_in_the_ending": 1, "outer_planes_before_relaxing": "Ba₂, N₄ at 0.7 Å, Si₂ at 1.3 Å, Si₂ at 2.4 Å", "on_the_relaxed_bare_face": "each element's outermost atom lies at a depth of 0.0 Å for Ba, 0.6 Å for N and 1.2 Å for Si", "hse06_gap_eV": 4.13, "r2scan_rvv10_gap_without_spin_orbit_coupling_eV": 3.4, "spin_orbit_coupling_included": true, "bare_ionisation_energy_eV": 2.33, "bare_electron_affinity_eV": -1.8}, "film": {"formula": "SiO2", "space_group": "P4_32_12", "lattice_lengths_A": [7.518, 7.518, 8.595], "face": "(101)", "cells_in_the_ending": 1, "outer_planes_before_relaxing": "SiO₂, O₂ at 0.5 Å, Si₃O₃ at 0.9 Å, O₂ at 1.7 Å", "on_the_relaxed_bare_face": "each element's outermost atom lies at a depth of 0.0 Å for O and 0.9 Å for Si", "note": "The lattice lengths are the unstrained crystal's, and the bare levels the strained film's.", "hse06_gap_eV": 7.59, "r2scan_rvv10_gap_without_spin_orbit_coupling_eV": 6.26, "spin_orbit_coupling_included": false, "bare_ionisation_energy_eV": 9.19, "bare_electron_affinity_eV": 1.6}, "fit": "1 cell of SiO₂(101) on 2 of BaSiN₂(010), with [010] along [001], in 84.8 Å² and 272 atoms; the film is strained by +0.8% and −1.9% in the plane and +0.1% along its normal", "values": {"valence_offset_eV": -3.65, "conduction_offset_eV": -0.18, "work_of_separation_J_per_m2": 1.52, "shortest_distance_across_A": 1.67, "interface_dipole_eV": 3.21, "alignment": "staggered (type II), with the lower conduction edge in SiO₂ and the higher valence edge in BaSiN₂"}, "standard_errors": {}, "definitions": {"valence_offset_eV": "The film's valence edge less the substrate's.", "conduction_offset_eV": "The film's conduction edge less the substrate's.", "work_of_separation_J_per_m2": "The energy to part the interface into two relaxed slabs, with the film still strained.", "shortest_distance_across_A": "The shortest distance between an atom of the substrate and one of the film.", "interface_dipole_eV": "How far joining raises the film's levels against the substrate's, from where a common vacuum level puts them."}, "search": ["the learned potential PET-MAD, with D3's dispersion, relaxed 32 placings, and has a work of separation of 2.11 J/m² for this one, against its own bare slabs", "BaSiN₂ ends, before relaxing and in one cell of its face, in Ba₂, N₄ at 0.7 Å, Si₂ at 1.3 Å, Si₂ at 2.4 Å", "SiO₂ ends, before relaxing and in one cell of its face, in SiO₂, O₂ at 0.5 Å, Si₃O₃ at 0.9 Å, O₂ at 1.7 Å", "SiO₂ is chiral, and the search may have laid it in either hand"], "other_endings": [], "bonding": "shortest distance across 1.67 Å (Si–N, the film's atom first); contacts within 1.17 times their covalent radii and 0.7 Å of both atoms' shortest: Si–N 2.4 per nm² at 1.67–1.72 Å, O–Ba 13.0 per nm² at 2.43–3.27 Å, Si–Ba 1.2 per nm² at 3.20 Å", "structure": {"cell_A": [[0.0, 7.574, 0.0], [-11.199, 0.0, 0.0], [0.0, 0.0, 57.6]], "symbols": "Ba Ba N N N N Si Si Si Si N N N N Ba Ba Ba Ba N N N N Si Si Si Si N N N N Ba Ba Ba Ba N N N N Si Si Si Si N N N N Ba Ba Ba Ba N N N N Si Si Si Si N N N N Ba Ba Ba Ba N N N N Si Si Si Si N N N N Ba Ba Ba Ba N N N N Si Si Si Si N N N N Ba Ba Ba Ba N N N N Si Si Si Si N N N N Ba Ba Ba Ba N N N N Si Si Si Si N N N N Ba Ba Si O O O O O Si O Si O Si O O O O Si O Si Si O Si O O O O Si O Si O Si O O O O O Si Si O O O O O Si O Si O Si O O O O Si O Si Si O Si O O O O Si O Si O Si O O O O O Si Si O O O O O Si O Si O Si O O O O Si O Si Si O Si O O O O Si O Si O Si O O O O O Si Si O O O O O Si O Si O Si O O O O Si O Si Si O Si O O O O Si O Si O Si O O O O O Si", "substrate_atoms": 128, "positions_from_the_learned_potential_A": [[-2.79, 0.37, 6.72], [-5.6, 3.43, 6.72], [-2.8, 3.13, 7.43], [-5.6, 0.67, 7.43], [-4.2, 5.69, 7.52], [-1.4, 5.69, 7.51], [-2.8, 4.82, 8.0], [-5.6, 6.56, 8.0], [-2.8, 2.72, 9.16], [-11.2, 1.09, 9.16], [-1.4, 1.9, 9.72], [-4.2, 1.9, 9.72], [-2.8, 4.39, 9.73], [-5.6, 6.99, 9.73], [-2.8, 7.06, 10.45], [-11.2, 4.32, 10.45], [-5.6, 0.49, 12.4], [-2.8, 3.3, 12.4], [-5.6, 3.18, 13.11], [-2.8, 0.61, 13.11], [-1.4, 5.68, 13.16], [-4.2, 5.68, 13.16], [-5.6, 4.85, 13.71], [-2.8, 6.51, 13.71], [-0.0, 2.72, 14.83], [-2.8, 1.06, 14.83], [-4.2, 1.89, 15.37], [-1.4, 1.89, 15.37], [-5.6, 4.4, 15.42], [-2.8, 6.96, 15.42], [-0.0, 7.08, 16.14], [-2.8, 4.28, 16.14], [-2.8, 0.49, 18.08], [-5.6, 3.3, 18.08], [-2.8, 3.18, 18.8], [-5.6, 0.61, 18.8], [-4.2, 5.68, 18.85], [-1.4, 5.68, 18.85], [-2.8, 4.85, 19.39], [-5.6, 6.51, 19.39], [-2.8, 2.72, 20.52], [-0.0, 1.06, 20.52], [-1.4, 1.89, 21.06], [-4.2, 1.89, 21.06], [-2.8, 4.4, 21.11], [-5.6, 6.96, 21.11], [-2.8, 7.08, 21.83], [-0.0, 4.28, 21.83], [-5.65, 0.41, 23.8], [-2.84, 3.2, 23.76], [-5.4, 3.02, 24.52], [-2.91, 0.67, 24.63], [-1.45, 5.79, 24.68], [-4.22, 5.59, 24.33], [-5.57, 4.74, 25.02], [-3.0, 6.54, 25.07], [-11.14, 2.55, 26.68], [-2.81, 0.9, 26.45], [-4.21, 1.87, 27.17], [-1.33, 1.57, 26.93], [-5.63, 4.33, 26.72], [-3.25, 6.83, 26.73], [-10.59, 7.21, 28.21], [-2.5, 4.48, 27.38], [-8.39, 0.37, 6.72], [-11.19, 3.43, 6.72], [-8.4, 3.13, 7.43], [-0.0, 0.67, 7.43], [-9.8, 5.69, 7.52], [-7.0, 5.69, 7.51], [-8.4, 4.82, 8.0], [-11.2, 6.56, 8.0], [-8.4, 2.72, 9.16], [-5.6, 1.09, 9.16], [-7.0, 1.9, 9.72], [-9.8, 1.9, 9.72], [-8.4, 4.39, 9.73], [-11.2, 6.99, 9.73], [-8.4, 7.06, 10.45], [-5.6, 4.32, 10.45], [-11.2, 0.49, 12.4], [-8.4, 3.3, 12.4], [0.0, 3.18, 13.11], [-8.4, 0.61, 13.11], [-7.0, 5.68, 13.16], [-9.8, 5.68, 13.16], [-11.2, 4.85, 13.71], [-8.4, 6.51, 13.71], [-5.6, 2.72, 14.83], [-8.4, 1.06, 14.83], [-9.8, 1.89, 15.37], [-7.0, 1.89, 15.37], [0.0, 4.4, 15.42], [-8.4, 6.96, 15.42], [-5.6, 7.08, 16.14], [-8.4, 4.28, 16.14], [-8.4, 0.49, 18.08], [-11.2, 3.3, 18.08], [-8.4, 3.18, 18.8], [0.0, 0.61, 18.8], [-9.8, 5.68, 18.85], [-7.0, 5.68, 18.85], [-8.4, 4.85, 19.39], [-11.2, 6.51, 19.39], [-8.4, 2.72, 20.52], [-5.6, 1.06, 20.52], [-7.0, 1.89, 21.06], [-9.8, 1.89, 21.06], [-8.4, 4.4, 21.11], [0.0, 6.96, 21.11], [-8.4, 7.08, 21.83], [-5.6, 4.28, 21.83], [-0.02, 0.57, 24.11], [-8.36, 3.11, 23.9], [-0.2, 3.29, 25.08], [-8.36, 0.39, 24.4], [-7.01, 5.41, 24.35], [-9.82, 5.56, 24.41], [-0.06, 4.93, 24.91], [-8.34, 6.29, 24.99], [-5.56, 2.65, 26.25], [-8.31, 0.81, 26.14], [-9.7, 1.66, 26.59], [-6.91, 1.67, 26.54], [-10.93, 3.79, 27.9], [-8.32, 6.7, 26.67], [-5.83, 6.77, 27.87], [-8.07, 3.79, 27.99], [-4.77, 5.17, 50.15], [-8.01, 3.08, 49.8], [-5.34, 6.61, 50.48], [-5.53, 3.98, 50.88], [-7.71, 7.44, 50.02], [-5.7, 1.66, 49.84], [-9.14, 7.28, 49.42], [-3.26, 5.21, 49.69], [-6.47, 3.12, 49.77], [-2.11, 1.99, 49.84], [-6.13, 0.16, 49.6], [-10.01, 0.93, 49.06], [-9.69, 5.81, 49.31], [-0.92, 5.62, 48.46], [-10.61, 3.45, 48.35], [-2.51, 5.88, 48.37], [-5.83, 4.06, 48.45], [-2.29, 1.42, 48.41], [-10.66, 5.03, 48.2], [-5.93, 7.29, 48.09], [-10.64, 1.91, 47.86], [-2.86, 7.42, 48.28], [-0.87, 1.34, 47.52], [-3.26, 2.29, 47.39], [-3.14, 5.02, 47.17], [-6.26, 4.04, 46.83], [-10.0, 5.53, 46.8], [-6.22, 7.04, 46.53], [-9.67, 1.7, 46.6], [-3.42, 3.58, 46.47], [-6.73, 5.52, 46.41], [-4.97, 3.61, 46.0], [-7.46, 0.39, 46.11], [-7.44, 3.01, 46.44], [-4.87, 7.36, 45.74], [-8.26, 1.76, 45.82], [-10.33, 5.64, 45.21], [-2.5, 3.59, 45.17], [-11.15, 7.01, 44.98], [-0.02, 4.36, 44.82], [-2.45, 7.55, 44.63], [-0.65, 1.87, 44.38], [-4.02, 7.44, 44.37], [-9.01, 5.64, 44.3], [-1.18, 3.39, 44.28], [-8.55, 1.78, 44.24], [-0.97, 0.32, 44.12], [-4.53, 1.17, 43.57], [-4.28, 6.09, 43.52], [-6.8, 5.59, 43.04], [-5.01, 3.65, 42.92], [-8.36, 5.91, 42.87], [-1.57, 3.73, 42.76], [-8.28, 1.42, 42.69], [-5.29, 5.21, 42.64], [-0.8, 0.0, 42.55], [-5.2, 2.12, 42.46], [-8.58, 7.44, 42.42], [-6.76, 1.76, 42.3], [-9.26, 2.31, 41.79], [-9.0, 4.96, 41.74], [-1.4, 4.1, 41.2], [-5.03, 5.54, 41.08], [-1.2, 7.18, 41.04], [-4.55, 1.88, 41.02], [-9.53, 3.66, 40.95], [-1.72, 5.66, 40.98], [-11.11, 3.77, 40.71], [-2.37, 0.55, 40.48], [-2.41, 3.22, 40.32], [-11.08, 7.36, 40.13], [-3.23, 1.86, 40.1], [-5.48, 5.64, 39.55], [-8.84, 3.59, 39.51], [-6.29, 7.01, 39.32], [-6.36, 4.36, 39.16], [-8.79, 7.55, 38.96], [-6.99, 1.87, 38.72], [-10.37, 7.44, 38.7], [-4.16, 5.64, 38.64], [-7.52, 3.39, 38.62], [-3.69, 1.78, 38.57], [-7.31, 0.32, 38.46], [-10.87, 1.17, 37.91], [-10.63, 6.09, 37.86], [-1.94, 5.59, 37.38], [-0.16, 3.65, 37.26], [-3.5, 5.91, 37.2], [-7.91, 3.73, 37.1], [-3.42, 1.42, 37.03], [-0.44, 5.21, 36.97], [-7.15, 0.0, 36.88], [-0.35, 2.12, 36.8], [-3.72, 7.44, 36.75], [-1.9, 1.76, 36.63], [-4.4, 2.31, 36.12], [-4.15, 4.96, 36.08], [-7.74, 4.1, 35.54], [-0.18, 5.54, 35.42], [-7.54, 7.18, 35.38], [-10.89, 1.88, 35.36], [-4.68, 3.66, 35.29], [-8.07, 5.66, 35.32], [-6.25, 3.77, 35.04], [-8.71, 0.55, 34.82], [-8.75, 3.22, 34.66], [-6.23, 7.36, 34.47], [-9.58, 1.86, 34.44], [-0.71, 5.48, 33.92], [-3.86, 3.6, 33.94], [-1.93, 6.53, 33.84], [-1.24, 4.0, 33.56], [-4.11, 0.12, 33.02], [-2.06, 1.57, 33.64], [-5.67, 7.36, 32.96], [-10.79, 5.84, 32.82], [-2.51, 3.06, 33.28], [-9.91, 1.77, 32.83], [-2.52, 0.17, 32.98], [-6.37, 0.94, 32.07], [-5.87, 5.94, 32.24], [-8.36, 5.39, 32.02], [-6.43, 3.53, 31.56], [-9.81, 5.87, 31.55], [-3.0, 3.1, 31.75], [-9.71, 1.46, 31.26], [-6.9, 5.09, 31.32], [-1.99, 0.07, 31.46], [-6.69, 2.06, 30.98], [-9.83, 7.42, 30.96], [-8.28, 1.94, 30.62], [-10.75, 2.26, 30.29], [-10.26, 4.91, 30.29], [-2.96, 4.08, 30.51], [-6.96, 5.42, 29.78], [-2.62, 7.01, 30.1], [-5.93, 1.83, 29.53], [-11.13, 3.7, 29.55], [-3.45, 5.62, 30.57], [-1.47, 3.99, 29.95], [-3.72, 0.56, 29.57], [-3.88, 3.35, 29.39], [-1.57, 6.56, 29.05], [-4.39, 1.89, 28.89]], "relaxed_positions_A": [[-2.79, 0.37, 6.72], [-5.6, 3.43, 6.72], [-2.8, 3.13, 7.43], [-5.6, 0.67, 7.43], [-4.2, 5.69, 7.52], [-1.4, 5.69, 7.51], [-2.8, 4.82, 8.0], [-5.6, 6.56, 8.0], [-2.8, 2.72, 9.16], [-11.2, 1.09, 9.16], [-1.4, 1.9, 9.72], [-4.2, 1.9, 9.72], [-2.8, 4.39, 9.73], [-5.6, 6.99, 9.73], [-2.8, 7.06, 10.45], [-11.2, 4.32, 10.45], [-5.6, 0.49, 12.4], [-2.8, 3.3, 12.4], [-5.6, 3.18, 13.11], [-2.8, 0.61, 13.11], [-1.4, 5.68, 13.16], [-4.2, 5.68, 13.16], [-5.6, 4.85, 13.71], [-2.8, 6.51, 13.71], [0.0, 2.72, 14.83], [-2.8, 1.06, 14.83], [-4.2, 1.89, 15.37], [-1.4, 1.89, 15.37], [-5.6, 4.4, 15.42], [-2.8, 6.96, 15.42], [0.0, 7.08, 16.14], [-2.8, 4.28, 16.14], [-2.8, 0.49, 18.08], [-5.6, 3.3, 18.08], [-2.8, 3.18, 18.8], [-5.6, 0.61, 18.8], [-4.2, 5.68, 18.85], [-1.4, 5.68, 18.85], [-2.8, 4.85, 19.39], [-5.6, 6.51, 19.39], [-2.8, 2.72, 20.52], [0.0, 1.06, 20.52], [-1.4, 1.89, 21.06], [-4.2, 1.89, 21.06], [-2.8, 4.4, 21.11], [-5.6, 6.96, 21.11], [-2.8, 7.08, 21.83], [0.0, 4.28, 21.83], [-5.63, 0.42, 23.78], [-2.8, 3.22, 23.75], [-5.38, 3.04, 24.51], [-2.88, 0.67, 24.63], [-1.43, 5.77, 24.71], [-4.2, 5.61, 24.33], [-5.55, 4.75, 25.01], [-2.98, 6.54, 25.07], [-11.13, 2.55, 26.65], [-2.79, 0.9, 26.45], [-4.2, 1.87, 27.17], [-1.31, 1.58, 26.93], [-5.6, 4.35, 26.72], [-3.22, 6.84, 26.74], [-10.61, 7.21, 28.16], [-2.53, 4.46, 27.34], [-8.39, 0.37, 6.72], [-11.19, 3.43, 6.72], [-8.4, 3.13, 7.43], [-0.0, 0.67, 7.43], [-9.8, 5.69, 7.52], [-7.0, 5.69, 7.51], [-8.4, 4.82, 8.0], [-11.2, 6.56, 8.0], [-8.4, 2.72, 9.16], [-5.6, 1.09, 9.16], [-7.0, 1.9, 9.72], [-9.8, 1.9, 9.72], [-8.4, 4.39, 9.73], [-11.2, 6.99, 9.73], [-8.4, 7.06, 10.45], [-5.6, 4.32, 10.45], [-11.2, 0.49, 12.4], [-8.4, 3.3, 12.4], [0.0, 3.18, 13.11], [-8.4, 0.61, 13.11], [-7.0, 5.68, 13.16], [-9.8, 5.68, 13.16], [-11.2, 4.85, 13.71], [-8.4, 6.51, 13.71], [-5.6, 2.72, 14.83], [-8.4, 1.06, 14.83], [-9.8, 1.89, 15.37], [-7.0, 1.89, 15.37], [0.0, 4.4, 15.42], [-8.4, 6.96, 15.42], [-5.6, 7.08, 16.14], [-8.4, 4.28, 16.14], [-8.4, 0.49, 18.08], [-11.2, 3.3, 18.08], [-8.4, 3.18, 18.8], [0.0, 0.61, 18.8], [-9.8, 5.68, 18.85], [-7.0, 5.68, 18.85], [-8.4, 4.85, 19.39], [-11.2, 6.51, 19.39], [-8.4, 2.72, 20.52], [-5.6, 1.06, 20.52], [-7.0, 1.89, 21.06], [-9.8, 1.89, 21.06], [-8.4, 4.4, 21.11], [0.0, 6.96, 21.11], [-8.4, 7.08, 21.83], [-5.6, 4.28, 21.83], [-0.0, 0.55, 24.1], [-8.36, 3.12, 23.87], [-0.17, 3.26, 25.04], [-8.35, 0.41, 24.41], [-6.99, 5.44, 24.36], [-9.8, 5.56, 24.44], [-0.04, 4.91, 24.93], [-8.33, 6.31, 25.0], [-5.55, 2.67, 26.24], [-8.3, 0.83, 26.14], [-9.68, 1.68, 26.62], [-6.89, 1.69, 26.53], [-10.94, 3.83, 27.85], [-8.3, 6.71, 26.68], [-5.82, 6.79, 27.85], [-8.09, 3.81, 27.93], [-4.77, 5.18, 50.12], [-8.01, 3.1, 49.77], [-5.34, 6.63, 50.44], [-5.53, 4.0, 50.85], [-7.71, 7.46, 49.99], [-5.7, 1.67, 49.81], [-9.14, 7.29, 49.39], [-3.27, 5.22, 49.66], [-6.47, 3.13, 49.74], [-2.12, 2.0, 49.81], [-6.13, 0.17, 49.56], [-10.01, 0.95, 49.03], [-9.69, 5.83, 49.28], [-0.92, 5.63, 48.43], [-10.61, 3.46, 48.32], [-2.51, 5.89, 48.34], [-5.83, 4.08, 48.42], [-2.29, 1.43, 48.38], [-10.66, 5.05, 48.16], [-5.93, 7.3, 48.06], [-10.64, 1.93, 47.83], [-2.86, 7.44, 48.25], [-0.87, 1.36, 47.49], [-3.26, 2.3, 47.36], [-3.14, 5.04, 47.14], [-6.27, 4.05, 46.8], [-10.0, 5.54, 46.77], [-6.22, 7.05, 46.5], [-9.67, 1.72, 46.57], [-3.43, 3.59, 46.44], [-6.73, 5.54, 46.38], [-4.97, 3.62, 45.97], [-7.46, 0.41, 46.08], [-7.44, 3.02, 46.41], [-4.87, 7.38, 45.71], [-8.27, 1.77, 45.79], [-10.34, 5.65, 45.18], [-2.5, 3.61, 45.14], [-11.15, 7.02, 44.95], [-0.02, 4.37, 44.79], [-2.45, 7.56, 44.59], [-0.65, 1.89, 44.35], [-4.03, 7.45, 44.34], [-9.02, 5.66, 44.27], [-1.18, 3.4, 44.25], [-8.55, 1.8, 44.2], [-0.97, 0.34, 44.09], [-4.53, 1.19, 43.54], [-4.28, 6.11, 43.49], [-6.8, 5.61, 43.01], [-5.02, 3.67, 42.89], [-8.36, 5.92, 42.84], [-1.57, 3.75, 42.73], [-8.28, 1.43, 42.66], [-5.29, 5.23, 42.6], [-0.81, 0.02, 42.52], [-5.21, 2.14, 42.43], [-8.58, 7.45, 42.39], [-6.76, 1.78, 42.26], [-9.26, 2.33, 41.76], [-9.01, 4.98, 41.71], [-1.4, 4.12, 41.17], [-5.04, 5.56, 41.05], [-1.2, 7.19, 41.01], [-4.55, 1.9, 40.99], [-9.53, 3.67, 40.92], [-1.72, 5.67, 40.95], [-11.11, 3.79, 40.68], [-2.37, 0.57, 40.45], [-2.41, 3.24, 40.29], [-11.09, 7.37, 40.1], [-3.24, 1.87, 40.07], [-5.48, 5.65, 39.52], [-8.84, 3.61, 39.48], [-6.3, 7.02, 39.29], [-6.37, 4.37, 39.12], [-8.8, 7.56, 38.93], [-6.99, 1.89, 38.69], [-10.37, 7.45, 38.67], [-4.16, 5.66, 38.61], [-7.53, 3.4, 38.59], [-3.69, 1.8, 38.54], [-7.32, 0.34, 38.42], [-10.87, 1.19, 37.88], [-10.63, 6.11, 37.83], [-1.94, 5.61, 37.35], [-0.16, 3.67, 37.23], [-3.5, 5.92, 37.17], [-7.92, 3.75, 37.07], [-3.42, 1.43, 37.0], [-0.44, 5.23, 36.94], [-7.15, 0.02, 36.85], [-0.35, 2.14, 36.77], [-3.73, 7.45, 36.72], [-1.91, 1.78, 36.6], [-4.4, 2.33, 36.09], [-4.15, 4.98, 36.05], [-7.74, 4.12, 35.51], [-0.18, 5.56, 35.39], [-7.54, 7.19, 35.34], [-10.9, 1.9, 35.32], [-4.68, 3.67, 35.26], [-8.07, 5.67, 35.28], [-6.25, 3.79, 35.01], [-8.72, 0.57, 34.79], [-8.76, 3.24, 34.63], [-6.23, 7.37, 34.44], [-9.58, 1.87, 34.41], [-0.72, 5.49, 33.88], [-3.85, 3.61, 33.92], [-1.96, 6.52, 33.82], [-1.24, 4.0, 33.56], [-4.12, 0.15, 33.0], [-2.07, 1.56, 33.64], [-5.68, 7.38, 32.92], [-10.81, 5.86, 32.79], [-2.5, 3.06, 33.25], [-9.93, 1.78, 32.81], [-2.53, 0.17, 32.96], [-6.39, 0.97, 32.06], [-5.88, 5.96, 32.21], [-8.38, 5.4, 32.01], [-6.45, 3.55, 31.53], [-9.83, 5.89, 31.51], [-2.98, 3.09, 31.73], [-9.73, 1.48, 31.23], [-6.92, 5.11, 31.29], [-1.98, 0.08, 31.45], [-6.71, 2.08, 30.95], [-9.84, 7.44, 30.94], [-8.3, 1.96, 30.6], [-10.77, 2.29, 30.27], [-10.28, 4.93, 30.27], [-2.97, 4.08, 30.49], [-6.99, 5.45, 29.75], [-2.63, 7.02, 30.09], [-5.94, 1.83, 29.52], [-11.14, 3.73, 29.5], [-3.44, 5.63, 30.6], [-1.48, 3.99, 29.91], [-3.72, 0.57, 29.58], [-3.91, 3.36, 29.39], [-1.57, 6.55, 29.05], [-4.39, 1.89, 28.88]], "largest_force_eV_per_A": 0.057}, "notes_on_the_results": {"warnings": ["Alone, the slab of BaSiN₂ has states deep in its gap, as a face that isn't fully reconstructed does. Its bare levels, the dipole and the work may therefore be far from a real surface's, and so may the line-up where the crystals hardly bond.", "Alone, the slab of SiO₂ has states deep in its gap, as a face that isn't fully reconstructed does. Its bare levels, the dipole and the work may therefore be far from a real surface's, and so may the line-up where the crystals hardly bond.", "The joined cell has rearranged, moving an atom of N in BaSiN₂ by 1.2 Å, and another search could end elsewhere.", "The crystals have begun to react or mix, and the values include that. These atoms have lost at least half of their shortest bonds to their own crystal, and are bonded to the other: 1 N of BaSiN₂ (from Si to Si).", "Alone, the slab of SiO₂ has rearranged, moving an atom of O by 3.0 Å. Its bare levels are that slab's, and the work is measured against it.", "The joined cell is the search's own, and wasn't started again from the lower bare film, so it may not be the lowest. A lower one would have a higher work, and could have another line-up and dipole.", "The comparison with measurements had each search's own bare slabs and joined cell, so it doesn't test a work that is found this way."]}, "run_times": ["structure search with the learned potential PET-MAD and D3 (272 atoms): 1,132 s on 16 vCPUs (AMD EPYC).", "r²SCAN+rVV10 potentials and edges of a bulk crystal in our DFT code, 2 runs (16 to 36 atoms): 5 to 17 s each on 16 vCPUs (AMD EPYC, Intel Xeon).", "HSE06 band edges of a bulk crystal in our DFT code (16 atoms): 11 s on 16 vCPUs (Intel Xeon).", "HSE06 band edges of a bulk crystal in our DFT code (36 atoms): 9 s on 60 vCPUs (AMD EPYC).", "r²SCAN+rVV10 relaxation of a slab in our DFT code, 3 runs (128 to 272 atoms): 74 to 952 s each on 16 vCPUs (AMD EPYC, Intel Xeon).", "r²SCAN+rVV10 single point of a slab in our DFT code, 3 runs (128 to 272 atoms): 74 to 669 s each on 16 vCPUs (Intel Xeon).", "r²SCAN+rVV10 relaxation of the film that starts from the table's slab in our DFT code (144 atoms): 235 s on 16 vCPUs (Intel Xeon).", "r²SCAN+rVV10 single point of the film that starts from the table's slab in our DFT code (144 atoms): 192 s on 16 vCPUs (Intel Xeon).", "HSE06 band edges of BaSiN₂, at listed points and over the zone, in our DFT code (16 atoms): 16 s on 16 vCPUs (AMD EPYC).", "HSE06 band edges of SiO₂, at listed points and over the zone, in our DFT code (36 atoms): 16 s on 16 vCPUs (AMD EPYC)."]}